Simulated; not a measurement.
{"capacitor": "A film of wurtzite Al₀.₆₇Sc₀.₃₃N (0001), 8 cation planes thick, at the polar bulk's lattice, between Ta-ended TaN(111) electrodes, polarised upwards, with one N vacancy in the outermost layer at the bottom face", "model": "It's a periodic stack at 0 K, which starts as one domain with abrupt, coherent interfaces, though the search may move their outermost anions. One slab of the electrode joins the film's top to the next image's bottom, which shorts the capacitor. The cell's area is 55.3 Å², each plane has 6 of the film's cations, and the electrodes are strained onto it. The alloy is one ordered arrangement, with the same composition in every layer, and its rarer cations in zigzag chains of neighbours across the film, so its gap can differ from a random alloy's. Unless a change is named, the film starts stoichiometric, in whole bilayers. Polarisation is counted from the flat, layered form's, so it points to the metal-polar face.", "method": "Plane-wave PAW DFT in VASP 6.6.1 at 520 eV, with 3 irreducible k-points, Gaussian smearing of 0.15 eV and no spin. For each face the learned potential PET-MAD proposed structures, from a basin-hopping search of the registry and the outermost atoms' places, at one orientation of the electrode. Where it found several low ones, they were ranked by three DFT steps each, in a film of 6 cation planes whose middle was held as in the bulk. The whole stack's atoms and its third cell vector were then relaxed in r²SCAN+rVV10, with PET-MAD proposing the steps. Every other method is a single point on that structure. In that relaxed stack PET-MAD tried 6 anions to take. After three DFT steps its best starts had 0.00 eV, 0.08 eV, 0.05 eV and 0.00 eV (from the unrelaxed site) over the one that was relaxed in r²SCAN+rVV10, as a neutral cell. The defect repeats every 55 Å² (1.8×10¹⁴ cm⁻²), with its nearest image 5.6 Å away. A defect can trade electrons with the electrodes, and a charged one is then a sheet of charge, which can cost more than a dilute one would. The N goes to N₂ at 0 K, with no zero-point energy or correction of the molecule's binding. Where atoms took each other's sites, the defect is given where it ended. The emptied site is carried with the cation planes beside it. The bands' shifts are those of the electrostatic potential at the cations. A barrier is the distance from the Fermi level to the film's band edge, extrapolated to its outermost cations along the straight line of the electrostatic potential at its middle's atoms, whose slope is the field. In a polar (001) fluorite that line is fitted with a tail from each face, which falls to 31% a plane, so its field is the one that the middle would have without the faces' distortions. r²SCAN+rVV10's edges are those of a crystal that repeats the film's middle, on a Γ-centred mesh and without spin–orbit coupling. A layer's offset is null where it lacks a fifth or more of the bulk's anions.", "known_errors": "These energies have no measured values to be checked against. Faces of nearly the same energy can have very different barriers, and the search can miss a lower one. Between HfO₂, Hf₀.₅Zr₀.₅O₂ and ZrO₂ on one electrode, beyond the usual shift between those films, 30% of the barriers differed by over 0.25 eV (14% of their mean), and the worst by 2.5 eV, which can reverse the change on switching. So such a difference may come from the face that was found, and not from the film or electrode.", "numerical_checks": "The relaxation took 4 DFT points, and left a largest force of 0.029 eV/Å. A single point with spin ended with no moment over 0.05 µB.", "doubts": ["The electrode is strained by up to 5.4%.", "Some of these results are doubtful; see the notes after them."], "the_film's_bulk": {"lattice": "stress-free", "atoms_in_its_cell": 12, "that_cell's_r²SCAN+rVV10_edges_A": [5.636, 5.657, 4.96], "angles_deg": [90.0, 90.0, 119.9], "gaps_eV": {"r²SCAN+rVV10": 3.28, "PBEsol": 2.8, "LDA": 2.75, "RPBE": 2.94, "TASK": 3.93, "HSE06": 4.2}, "the_polar_phase's_r²SCAN+rVV10_polarisation_across_the_film_uC_per_cm2": 106.3, "its_PBEsol_optical_permittivity": 5.7}, "the_electrodes": {"crystal": "rock-salt TaN", "face": "Ta-ended TaN(111)", "r²SCAN+rVV10_bulk_a_b_c_A": [4.387, 4.387, 4.387], "principal_strains_to_fit_the_film_percent": [5.4, 4.9], "atomic_planes": 7, "atoms_in_its_first_plane": {"Ta": 6}}, "energy_to_make_it_eV": {"r²SCAN+rVV10": 3.21, "PBEsol": 2.84, "LDA": 3.22, "RPBE": 2.45, "the_methods_agree_in_sign": "yes", "PBEsol_on_a_finer_k-mesh": 2.8}, "without_the_defect": {"outcome": "It stays polar, with 97% of the bulk's polarisation across its middle.", "r²SCAN+rVV10_barriers_at_the_bottom_and_top_eV": {"for_electrons": [0.95, 0.45], "for_holes": [2.19, 2.69]}, "r²SCAN+rVV10_upward_field_MV_per_cm": -2.9}, "r²SCAN+rVV10_surroundings": {"the_emptied_site": {"height_above_the_bottom_cation_plane_A": -0.49, "its_nearest_atoms_before_A": "Al 1.85; Al 1.86; Ta 2.06; Sc 2.10; N 2.92; N 2.98; N 2.99", "and_after_A": "Al 1.78; Al 1.81; Ta 1.95; Sc 2.05; N 2.84; N 2.85; N 2.86"}, "electrons_that_the_electrode's_own_atoms_gain_at_the_bottom_and_top_by_Bader": [0.85, 0.0], "cation_planes_from_the_bottom": {"height_A": [0.0, 2.47, 4.93, 7.41, 9.87, 12.34, 14.82, 17.27], "cations'_offset_above_their_layer's_anions_A": [0.36, 0.47, 0.48, 0.48, 0.48, 0.48, 0.49, 0.46], "that_offset_in_the_bulk_A": [0.5, 0.5, 0.5, 0.5, 0.5, 0.5, 0.5, 0.5], "states_at_the_Fermi_level_per_eV_and_cation": [0.043, 0.0047, 0.00065, 0.00011, 0.00015, 0.0014, 0.0099, 0.035], "cations'_mean_Bader_charge_e": [2.0, 2.23, 2.23, 2.23, 2.23, 2.23, 2.22, 1.69], "that_offset_without_the_defect_A": [0.45, 0.49, 0.48, 0.48, 0.48, 0.49, 0.49, 0.47], "the_defect's_shift_of_the_bands_against_the_Fermi_level_eV": [-0.02, 0.02, 0.09, 0.08, 0.06, 0.05, 0.04, 0.03]}}, "r²SCAN+rVV10_structure": {"formula": "Sc16N65Al32Ta24", "cell_A": [[5.636, 0.0, 0.0], [0.0, 9.81, 0.0], [1.053, -1.436, 29.145]], "only_these_atoms_are_printed": "those within 4.5 Å of the defect", "the_emptied_site_x_y_z_A": [4.69, 8.04, -0.49], "atoms_x_y_z_A": "N 1.09 8.05 -3.72; N 3.71 9.74 -3.72; N 3.71 6.46 -3.63; Ta 4.38 1.63 -2.45; Ta 4.71 8.06 -2.45; Ta 1.88 6.51 -2.41; Ta 4.77 4.99 -2.37; Ta 2.12 9.63 -2.32; N 0.14 0.16 -2.27; N 4.57 1.86 -0.43; N 1.89 6.59 -0.39; N 4.86 4.90 -0.27; N 2.02 0.00 -0.17; Sc 5.58 0.03 -0.11; Al 0.04 6.62 -0.09; Al 2.93 8.12 -0.07; Sc 2.77 4.82 0.06; Al 2.80 1.69 0.09; N 0.13 6.78 1.83; N 3.02 8.03 1.83; N 5.51 0.05 2.13; Sc 1.97 9.80 2.32; Sc 4.82 4.99 2.42; Al 1.91 6.63 2.45; Al 4.74 8.17 2.51"}, "notes_on_the_results": {"doubts": ["In this stack, the bottom electrode's plane 2, counted from the film, rearranged, with atoms 0.8 Å (rms) from its crystal's sites.", "In the capacitor that it's compared with, the bottom electrode's plane 2, counted from the film, rearranged, with atoms 0.8 Å (rms) from its crystal's sites.", "In the capacitor that it's compared with, in PBEsol and LDA a band edge at a face is within 0.3 eV of the Fermi level or past it, which may pin those methods there."]}, "run_times": ["r²SCAN+rVV10 relaxation of the film's bulk crystal in VASP (12 atoms): 1,844 s on 32 vCPUs (AMD EPYC).", "r²SCAN+rVV10, PBEsol, LDA, RPBE, TASK band edges of the film's bulk crystal in VASP (12 atoms): 82 s on 32 vCPUs (Intel Xeon).", "HSE06 band edges of the film's bulk crystal in VASP (12 atoms): 927 s on 32 vCPUs (AMD EPYC).", "r²SCAN+rVV10 Berry phases and PBEsol optical permittivity of the film's bulk crystal in VASP (12 atoms): 672 s on 32 vCPUs (AMD EPYC).", "r²SCAN+rVV10 relaxation of an electrode's bulk crystal in VASP (8 atoms): 528 s on 16 vCPUs (AMD EPYC).", "r²SCAN+rVV10 relaxation and single points of a molecule in VASP (2 atoms): 178 s on 16 vCPUs (AMD EPYC).", "search for an interface's structure with the learned potential PET-MAD, 2 runs (90 atoms): 377 to 562 s each on 32 vCPUs (AMD EPYC).", "first relaxation of a capacitor with the learned potential PET-MAD, 3 runs (114 to 138 atoms): 15 to 16 s each on 8 vCPUs (Intel Xeon).", "r²SCAN+rVV10 relaxation of a capacitor in VASP, with steps from PET-MAD, 7 runs (114 to 138 atoms): 1,174 to 4,366 s each on 32 vCPUs (AMD EPYC).", "search for a defect's site with the learned potential PET-MAD (138 atoms): 57 s on 32 vCPUs (Intel Xeon).", "r²SCAN+rVV10 single point of a capacitor in VASP, with Bader charges by critic2, 2 runs (137 to 138 atoms): 606 to 1,012 s each on 32 vCPUs (AMD EPYC).", "PBEsol, LDA, RPBE single points of a capacitor in VASP, 2 runs (137 to 138 atoms): 953 to 1,111 s each on 32 vCPUs (AMD EPYC).", "PBEsol single point of a capacitor in VASP, 2 runs (137 to 138 atoms): 972 to 1,137 s each on 32 vCPUs (Intel Xeon).", "r²SCAN+rVV10 single point of a capacitor with spin in VASP, 2 runs (137 to 138 atoms): 1,421 to 1,520 s each on 32 vCPUs (AMD EPYC, Intel Xeon).", "TASK single point of a capacitor in VASP (138 atoms): 931 s on 32 vCPUs (AMD EPYC).", "r²SCAN+rVV10 band edges and Berry phase of a crystal that repeats the film's middle in VASP (12 atoms): 222 s on 32 vCPUs (AMD EPYC)."]}